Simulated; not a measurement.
{"series": "Adsorption of HfBr4 on TiN(111)", "what_changes": "how the surface is ended", "about": "These values are gathered from the members' own records, and the series may have further members that aren't given here. A pair of members is compared in the methods that have both. The methods disagree on it if two put it in opposite orders, each by more than any stated margin, and it's otherwise too close to tell if one is within that margin. Signs are counted likewise. A percentage is null where the mean size is within the margin. Agreement between methods doesn't show that they're right.", "quantities": [{"quantity": "adsorption energy, in eV", "methods_and_checks": ["Plane-wave PAW DFT, with one adsorbate in a periodic slab's cell. A learned potential proposed the poses, r²SCAN+rVV10 relaxed the best, and the other functionals took its lowest structure, which they relaxed again on metals and left as it was elsewhere, so another form may be lower in them. Each value is for the lowest structure found in which the adsorbate stays whole, counted from the clean slab and the free adsorbate, and is negative for binding. A member that reacted in every start, or in effect in its lowest structure, is missing. Reactions weren't searched for and no barrier was calculated, so a member with no remark on a lower product may be only metastable too. Members can also differ in their cell, as each one's coverage shows, and unlike surfaces in their slab's thickness and in how fully they're ended."], "members": [{"member": "TiN(111), with a full layer of NH in the places of the next N", "note": "1.1 per nm²; Hf bonded to the surface's N at 2.26 Å, hydrogen-bonded; its class is unchecked against measurements", "r²SCAN+rVV10": -1.68, "rev-vdW-DF2": -1.45, "vdW-DF2": -0.55}, {"member": "TiN(111), with a full layer of O in the places of the next N", "note": "1.1 per nm²; no bond to the surface; its class is unchecked against measurements", "r²SCAN+rVV10": -0.53, "rev-vdW-DF2": -0.44, "vdW-DF2": -0.48}, {"member": "TiN(111), with a full layer of O in the places of the next N, and H on one O in three", "note": "1.1 per nm²; Hf bonded to the surface's O at 2.02 Å, hydrogen-bonded; its class is unchecked against measurements", "r²SCAN+rVV10": -1.38, "rev-vdW-DF2": -1.16, "vdW-DF2": -0.87}], "agreement": {"margin": 0.05, "all methods": {"on_each_member's_sign": {"agree": 3, "disagree": 0}, "on_each_pair's_order": {"agree": 2, "disagree": 1}}, "rev-vdW-DF2 against r²SCAN+rVV10": {"on_each_member's_sign": {"agree": 3, "disagree": 0}, "on_each_pair's_order": {"agree": 3, "disagree": 0}, "mean_difference": 0.18, "mean_absolute_difference_as_percent_of_the_mean_size": 15.0, "mean_absolute_difference_in_changes_between_members_as_percent_of_their_mean_size": 12.2}, "vdW-DF2 against r²SCAN+rVV10": {"on_each_member's_sign": {"agree": 3, "disagree": 0}, "on_each_pair's_order": {"agree": 2, "disagree": 1}, "mean_difference": 0.563, "mean_absolute_difference_as_percent_of_the_mean_size": 47.1, "mean_absolute_difference_in_changes_between_members_as_percent_of_their_mean_size": 93.9}}}]}